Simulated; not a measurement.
{"formula": "Ca2AuIn7", "space_group": "P-4m2", "property": "orbital make-up of the electronic states", "method": {"name": "r²SCAN, with Löwdin's projections of the states", "program": "our DFT code", "known_error": "In our tests on 61 crystals, our DFT code and VASP agreed within 0.05 eV on a centre and 1 point on a share nine times in ten, but another choice of orbitals often changes a share by 10 to 60% of itself, and typically moves a centre by 0.1 eV, or by 0.3 for an early metal's d and 0.7 for a metal's p."}, "notes": ["Our DFT code projects the states on free atoms' orbitals, made orthogonal by Löwdin's method, and our own script averages over energy, so counts and shares are approximate.", "A shell's centre is the mean energy of the middle 80% of its filled states, over all its element's atoms, and its marks are the means around their 10% and 90% points. Its count includes its share of the bonds, so a formally empty shell has one too.", "Energies are from the Fermi level, and states are counted down to −12 eV, or −17 for In 5s and In 5p. A shell may have gaps between its marks, so its centre is a mean and needn't be a level. Weight in a distant band can pull a mark far out, and the centre too.", "Densities of states are of both spins, and are converged to about 5%, except beside narrow peaks and in dips. Those at the Fermi level are averaged over about 0.1 eV, so beside a steep edge they take in its tail.", "The rest of the states lies in shells that aren't named, such as most elements' outer s, or in no orbital, as between the atoms. Most metals' empty p shells aren't projected on, so their neighbours' counts and shares take in part of that weight.", "The empty d shell of Ca is projected on for the shares, and not for the counts.", "The d shell of Ca is wide enough to take in part of the neighbours' states, so its weight at the Fermi level can be too high.", "These states are calculated without spin–orbit coupling, which would split Au 5d and In 5p."], "values": {"filled_shells": {"Au 5d": {"electrons_per_atom": 9.7, "centre_eV": -4.74, "lower_mark_eV": -5.5, "upper_mark_eV": -3.5}, "In 5s": {"electrons_per_atom": 1.1, "centre_eV": -6.05, "lower_mark_eV": -9.0, "upper_mark_eV": -2.0}, "In 5p": {"electrons_per_atom": 2.4, "centre_eV": -3.15, "lower_mark_eV": -7.4, "upper_mark_eV": -0.7}}, "states_at_the_fermi_level_per_eV_per_atom": 0.2, "mean_states_per_eV_per_atom_in_ranges_from_the_fermi_level": {"−1.5 to 0 eV": 0.38, "−0.3 to 0 eV": 0.25, "0 to 0.3 eV": 0.23, "0 to 1.5 eV": 0.44}, "shares_at_the_fermi_level_percent": {"In 5p": 58, "In 5s": 16, "Ca 3d": 16, "Au 5d": 3, "the rest": 8}, "states_at_the_fermi_level_per_eV_per_atom_of_its_element": {"Ca 3d": 0.16, "Au 5d": 0.057, "In 5s": 0.047, "In 5p": 0.17}}, "structure": {"cell": {"a": 4.633, "c": 12.443}, "sites": [["Ca", "2g", 0, 0.5, 0.2192], ["Au", "1a", 0, 0, 0], ["In", "1b", 0.5, 0.5, 0], ["In", "1c", 0.5, 0.5, 0.5], ["In", "1d", 0, 0, 0.5], ["In", "2g", 0, 0.5, 0.6456], ["In", "2g", 0, 0.5, 0.8671]], "relaxed_in": "r²SCAN", "starting_structure": "a guess, made by putting other elements into a known structure and scaling its cell"}, "ground_state": {"method": "r²SCAN", "program": "our DFT code", "energy_above_hull_meV_per_atom": 93, "magnetic_order": "none"}, "notes_on_the_results": {"notes": ["Within 1.5 eV of the Fermi level the density of states, per eV and atom and averaged over about 0.1 eV, is highest (0.65) at +1.25 eV. Within 1.5 eV of the Fermi level it is lowest (0.20) at the Fermi level.", "The remaining notes are on the crystal's structure and ground state.", "Another structure of this formula, one built by analogy with a form of Ca₂AuGa₇, in space group P4mm, lies 45 meV per atom below the crystal."]}, "run_times": {"this_property": ["Our DFT code, r²SCAN single point with density of states, 2 runs (10 atoms, 192 k-points, 1,176-point k-mesh for the density of states): 29 to 36 s each on 16 vCPUs (AMD EPYC).", "Of these, the runs added for the analysis of the shells (methods run: r²SCAN) used 7.7 vCPU-minutes.", "Of these, the runs added for the analysis of the Fermi level (methods run: r²SCAN) used 9.6 vCPU-minutes.", "A calculation may also rest on runs that weren't added for it."]}}